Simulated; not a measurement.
{"series": "Clusters of 4 atoms on Co(0001)", "what_changes": "the metal", "about": "These values are gathered from the members' own records, and the series may have further members that aren't given here. A pair of members is compared in the methods that have both. The methods disagree on it if two put it in opposite orders, each by more than any stated margin, and it's otherwise too close to tell if one is within that margin. Signs are counted likewise. A percentage is null where the mean size is within the margin. Agreement between methods doesn't show that they're right.", "quantities": [{"quantity": "heaped less flat, for the whole cluster (positive if flat is lower), in eV", "methods_and_checks": ["Slab DFT in our DFT code, on the lowest flat and heaped clusters that a search with learned potentials and DFT found. Each semilocal method relaxed those, and any hybrid's or VASP's values are single points. A positive binding is a gain. One that breaks or much stretches a bond of the slab counts as reacted, and is used only where no other was found, or where most clusters react. A cluster is heaped if an atom sits on top of others, or stands over 1.2 Å above one and clearly further from the slab, so an upright one counts. Any other is called flat, and can be tilted, puckered or even three-dimensional. Either may be a saddle. This method missed our own marks against measurements. In r²SCAN+rVV10, dimers' binding on metals had a median error of 47% (0.09 eV; always guessing the measured median gives 34%), too strong in 6 of 14, with the right sign in 10 of 11 changes over 0.1 eV. Lone atoms' binding, nearly all on metals, had a median error of 26% (0.53 eV; always guessing the measured median gives 15%), too strong in 21 of 26, with the right sign in 48 of 62 changes over 0.1 eV. Whether the flat cluster of six is the lower gave the observed wetting in 50 of 59 pairs, and wrongly said 'wets' in 9 and 'does not wet' in 0, while guessing that metals alone are wetted gets 50. No nitride, silica or passivated face was among these. The search can miss a form's lowest cluster, and the slab, its mesh or a sheet's cell can be too small. A search of twice the effort from another seed, on 25 random pairs whose surface mostly stays intact, ended over 0.1 eV lower for 8 of 129 structures and as much higher for 1 (by at most 1.2 eV, or 11% of that one's binding against free atoms). It found 6 forms that the first hadn't, and missed 3. With a denser mesh (and a metal one layer thicker) or a wider sheet, the binding per atom of 12 clusters of four against free atoms moved by at most 0.09 eV (2%). Heaped less flat moved by at most 0.11 eV (10% of its mean size), but for one case whose new search missed the lowest heap, by 2.0 eV."], "members": [{"member": "Ag", "RPBE": 0.44, "r²SCAN+rVV10": 0.79}, {"member": "Al", "note": "Its own record lists doubts.", "RPBE": 0.85, "r²SCAN+rVV10": 0.92}, {"member": "Au", "note": "Its own record lists doubts.", "RPBE": 0.45, "r²SCAN+rVV10": 0.68}, {"member": "Co", "RPBE": 0.98, "r²SCAN+rVV10": 1.13}, {"member": "Cu", "RPBE": 0.56, "r²SCAN+rVV10": 0.8}, {"member": "Fe", "RPBE": 1.12, "r²SCAN+rVV10": 1.62}, {"member": "In", "RPBE": 0.63, "r²SCAN+rVV10": 0.9}, {"member": "Ir", "note": "Its own record lists doubts.", "RPBE": 1.3, "r²SCAN+rVV10": 1.55}, {"member": "Mg", "note": "Its own record lists doubts.", "RPBE": 0.97, "r²SCAN+rVV10": 1.22}, {"member": "Mo", "RPBE": 1.09, "r²SCAN+rVV10": 1.6}, {"member": "Nb", "note": "Its own record lists doubts.", "RPBE": 0.51, "r²SCAN+rVV10": 0.81}, {"member": "Ni", "RPBE": 0.86, "r²SCAN+rVV10": 1.22}, {"member": "Pd", "note": "Its own record lists doubts.", "RPBE": 1.04, "r²SCAN+rVV10": 1.49}, {"member": "Pt", "note": "Its own record lists doubts.", "RPBE": 1.05}, {"member": "Re", "note": "Its own record lists doubts.", "RPBE": 1.64, "r²SCAN+rVV10": 1.97}, {"member": "Ru", "RPBE": 1.65, "r²SCAN+rVV10": 1.81}, {"member": "Sb", "note": "In r²SCAN+rVV10 its lone adatom is another, from a wider search. Its own record lists doubts.", "RPBE": 2.35, "r²SCAN+rVV10": 2.96}, {"member": "Sn", "RPBE": 0.97, "r²SCAN+rVV10": 1.19}, {"member": "Ta", "RPBE": 0.74, "r²SCAN+rVV10": 0.97}, {"member": "Ti", "RPBE": 2.13, "r²SCAN+rVV10": 2.19}, {"member": "Zn", "note": "Its own record lists doubts.", "RPBE": 0.46}], "agreement": {"margin": 0.05, "r²SCAN+rVV10 against RPBE": {"on_each_member's_sign": {"agree": 19, "disagree": 0}, "on_each_pair's_order": {"agree": 153, "disagree": 2, "too_close_to_tell": 16}, "mean_difference": 0.292, "mean_absolute_difference_as_percent_of_the_mean_size": 27.3, "mean_absolute_difference_in_changes_between_members_as_percent_of_their_mean_size": 28.0}}}, {"quantity": "binding per atom, against lone adatoms, in eV", "methods_and_checks": ["Slab DFT in our DFT code, on the lowest flat and heaped clusters that a search with learned potentials and DFT found. Each semilocal method relaxed those, and any hybrid's or VASP's values are single points. A positive binding is a gain. One that breaks or much stretches a bond of the slab counts as reacted, and is used only where no other was found, or where most clusters react. A cluster is heaped if an atom sits on top of others, or stands over 1.2 Å above one and clearly further from the slab, so an upright one counts. Any other is called flat, and can be tilted, puckered or even three-dimensional. Either may be a saddle. This method missed our own marks against measurements. In r²SCAN+rVV10, dimers' binding on metals had a median error of 47% (0.09 eV; always guessing the measured median gives 34%), too strong in 6 of 14, with the right sign in 10 of 11 changes over 0.1 eV. Lone atoms' binding, nearly all on metals, had a median error of 26% (0.53 eV; always guessing the measured median gives 15%), too strong in 21 of 26, with the right sign in 48 of 62 changes over 0.1 eV. Whether the flat cluster of six is the lower gave the observed wetting in 50 of 59 pairs, and wrongly said 'wets' in 9 and 'does not wet' in 0, while guessing that metals alone are wetted gets 50. No nitride, silica or passivated face was among these. The search can miss a form's lowest cluster, and the slab, its mesh or a sheet's cell can be too small. A search of twice the effort from another seed, on 25 random pairs whose surface mostly stays intact, ended over 0.1 eV lower for 8 of 129 structures and as much higher for 1 (by at most 1.2 eV, or 11% of that one's binding against free atoms). It found 6 forms that the first hadn't, and missed 3. With a denser mesh (and a metal one layer thicker) or a wider sheet, the binding per atom of 12 clusters of four against free atoms moved by at most 0.09 eV (2%). Heaped less flat moved by at most 0.11 eV (10% of its mean size), but for one case whose new search missed the lowest heap, by 2.0 eV."], "members": [{"member": "Ag", "RPBE": 0.05, "r²SCAN+rVV10": 0.15}, {"member": "Al", "note": "Its own record lists doubts.", "RPBE": 0.33, "r²SCAN+rVV10": 0.17}, {"member": "Au", "note": "Its own record lists doubts.", "RPBE": 0.02, "r²SCAN+rVV10": 0.11}, {"member": "Bi", "note": "In r²SCAN+rVV10 its lone adatom is another, from a wider search. Its own record lists doubts.", "RPBE": 0.12, "r²SCAN+rVV10": 0.08}, {"member": "Co", "RPBE": 0.3, "r²SCAN+rVV10": 0.26}, {"member": "Cu", "RPBE": 0.22, "r²SCAN+rVV10": 0.29}, {"member": "Fe", "RPBE": 0.23, "r²SCAN+rVV10": 0.24}, {"member": "In", "RPBE": 0.06, "r²SCAN+rVV10": 0.08}, {"member": "Ir", "note": "Its own record lists doubts.", "RPBE": 0.47, "r²SCAN+rVV10": 0.47}, {"member": "Mg", "note": "Its own record lists doubts.", "RPBE": 0.04, "r²SCAN+rVV10": -0.08}, {"member": "Mo", "RPBE": 0.91, "r²SCAN+rVV10": 1.12}, {"member": "Nb", "note": "Its own record lists doubts.", "RPBE": 0.21, "r²SCAN+rVV10": 0.24}, {"member": "Ni", "RPBE": 0.33, "r²SCAN+rVV10": 0.45}, {"member": "Pd", "note": "Its own record lists doubts.", "RPBE": 0.17, "r²SCAN+rVV10": 0.28}, {"member": "Pt", "note": "Its own record lists doubts.", "RPBE": 0.25, "r²SCAN+rVV10": 0.38}, {"member": "Re", "note": "Its own record lists doubts.", "RPBE": 1.44, "r²SCAN+rVV10": 1.63}, {"member": "Ru", "RPBE": 0.56, "r²SCAN+rVV10": 0.39}, {"member": "Sb", "note": "In r²SCAN+rVV10 its lone adatom is another, from a wider search. Its own record lists doubts.", "RPBE": 0.11, "r²SCAN+rVV10": 0.08}, {"member": "Sn", "RPBE": 0.18, "r²SCAN+rVV10": 0.1}, {"member": "Ta", "RPBE": 0.31, "r²SCAN+rVV10": 0.41}, {"member": "Ti", "RPBE": -0.01, "r²SCAN+rVV10": -0.15}, {"member": "Zn", "note": "Its own record lists doubts.", "RPBE": 0.07, "r²SCAN+rVV10": 0.06}], "agreement": {"margin": 0.04, "r²SCAN+rVV10 against RPBE": {"on_each_member's_sign": {"agree": 19, "disagree": 0, "too_close_to_tell": 3}, "on_each_pair's_order": {"agree": 170, "disagree": 12, "too_close_to_tell": 49}, "mean_difference": 0.0177, "mean_absolute_difference_as_percent_of_the_mean_size": 30.8, "mean_absolute_difference_in_changes_between_members_as_percent_of_their_mean_size": 40.6}}}, {"quantity": "energy per atom over the bulk metal, in eV", "methods_and_checks": ["Slab DFT in our DFT code, on the lowest flat and heaped clusters that a search with learned potentials and DFT found. Each semilocal method relaxed those, and any hybrid's or VASP's values are single points. A positive binding is a gain. One that breaks or much stretches a bond of the slab counts as reacted, and is used only where no other was found, or where most clusters react. A cluster is heaped if an atom sits on top of others, or stands over 1.2 Å above one and clearly further from the slab, so an upright one counts. Any other is called flat, and can be tilted, puckered or even three-dimensional. Either may be a saddle. This method missed our own marks against measurements. In r²SCAN+rVV10, dimers' binding on metals had a median error of 47% (0.09 eV; always guessing the measured median gives 34%), too strong in 6 of 14, with the right sign in 10 of 11 changes over 0.1 eV. Lone atoms' binding, nearly all on metals, had a median error of 26% (0.53 eV; always guessing the measured median gives 15%), too strong in 21 of 26, with the right sign in 48 of 62 changes over 0.1 eV. Whether the flat cluster of six is the lower gave the observed wetting in 50 of 59 pairs, and wrongly said 'wets' in 9 and 'does not wet' in 0, while guessing that metals alone are wetted gets 50. No nitride, silica or passivated face was among these. The search can miss a form's lowest cluster, and the slab, its mesh or a sheet's cell can be too small. A search of twice the effort from another seed, on 25 random pairs whose surface mostly stays intact, ended over 0.1 eV lower for 8 of 129 structures and as much higher for 1 (by at most 1.2 eV, or 11% of that one's binding against free atoms). It found 6 forms that the first hadn't, and missed 3. With a denser mesh (and a metal one layer thicker) or a wider sheet, the binding per atom of 12 clusters of four against free atoms moved by at most 0.09 eV (2%). Heaped less flat moved by at most 0.11 eV (10% of its mean size), but for one case whose new search missed the lowest heap, by 2.0 eV."], "members": [{"member": "Ag", "RPBE": 0.01, "r²SCAN+rVV10": 0.19}, {"member": "Al", "note": "Its own record lists doubts.", "RPBE": -0.29, "r²SCAN+rVV10": -0.35}, {"member": "Au", "note": "Its own record lists doubts.", "RPBE": -0.16, "r²SCAN+rVV10": 0.1}, {"member": "Co", "RPBE": 0.69, "r²SCAN+rVV10": 0.68}, {"member": "Cu", "RPBE": 0.3, "r²SCAN+rVV10": 0.47}, {"member": "Fe", "RPBE": 0.61, "r²SCAN+rVV10": 0.56}, {"member": "Ir", "note": "Its own record lists doubts.", "RPBE": 1.08, "r²SCAN+rVV10": 1.25}, {"member": "Mg", "note": "Its own record lists doubts.", "RPBE": -0.28, "r²SCAN+rVV10": -0.44}, {"member": "Mo", "RPBE": 1.33, "r²SCAN+rVV10": 1.49}, {"member": "Nb", "note": "Its own record lists doubts.", "RPBE": 0.93, "r²SCAN+rVV10": 1.02}, {"member": "Ni", "RPBE": 0.53, "r²SCAN+rVV10": 0.61}, {"member": "Pd", "note": "Its own record lists doubts.", "RPBE": 0.09, "r²SCAN+rVV10": 0.26}, {"member": "Pt", "note": "Its own record lists doubts.", "RPBE": 0.19, "r²SCAN+rVV10": 0.36}, {"member": "Re", "note": "Its own record lists doubts.", "RPBE": 1.77, "r²SCAN+rVV10": 2.02}, {"member": "Ru", "RPBE": 1.23, "r²SCAN+rVV10": 1.36}, {"member": "Ta", "RPBE": 1.16, "r²SCAN+rVV10": 1.33}, {"member": "Ti", "RPBE": 0.03, "r²SCAN+rVV10": 0.04}, {"member": "Zn", "note": "Its own record lists doubts.", "RPBE": -0.25, "r²SCAN+rVV10": -0.14}], "agreement": {"margin": 0.04, "r²SCAN+rVV10 against RPBE": {"on_each_member's_sign": {"agree": 15, "disagree": 1, "too_close_to_tell": 2}, "on_each_pair's_order": {"agree": 146, "disagree": 2, "too_close_to_tell": 5}, "mean_difference": 0.102, "mean_absolute_difference_as_percent_of_the_mean_size": 22.0, "mean_absolute_difference_in_changes_between_members_as_percent_of_their_mean_size": 17.2}}}]}